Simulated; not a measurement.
{"formula": "Sr3Ir7Zn2", "space_group": "R-3m", "property": "magnetic ground state among collinear orders", "method": {"name": "r²SCAN", "program": "dft", "known_error": "On metals with no moment on V to Ni or in an f shell in our tests, it told rightly whether a magnet has a net moment or is an antiferromagnet in 4 of 7, gave moments to 7 of 18 that have no magnetic order, and made weak magnets' moments several times too large. Its competing phases and elements may have used any of our builds. Put on one zero, their energies agreed within 0.13 meV per atom in nine of ten, but about one magnetic run in fifty ended in another state."}, "notes": ["The moments are spins alone, and a site's is that within a sphere whose radius is about 0.4 of its atom's shortest bond.", "A label such as Ir1 counts that element's sites, in the structure's order.", "The values with spin–orbit coupling rest on a further run, with no atom moved and the spins started along c. All the others leave it out."], "caution": "Some of these results are doubtful; see the notes after them.", "structure": {"cell": {"a": 5.453, "c": 25.41}, "sites": [["Sr", "3a", 0, 0, 0], ["Sr", "6c", 0, 0, 0.1406], ["Ir", "3b", 0, 0, 0.5], ["Ir", "18h", 0.1635, 0.8365, 0.2515], ["Zn", "6c", 0, 0, 0.3352]], "relaxed_in": "r²SCAN", "starting_structure": "a guess, made by putting other elements into another crystal's structure, and relaxing or resizing it with learned potentials"}, "values": {"magnetic_order": "ferromagnetic", "kind_of_order_is_decided_in_this_method": false, "net_moment_μB_per_formula_unit": 0.94, "magnetisation_T": 0.05, "site_moments_μB": {"Ir1": 0.03, "Ir2": 0.16}, "spin_polarisation_at_fermi_level_percent": -26, "with_spin_orbit": {"sizes_of_spin_moments_μB": {"Ir": 0.0}, "net_spin_moment_μB_per_formula_unit": 0.0}, "without_it_on_the_same_k_points": {"sizes_of_spin_moments_μB": {"Ir": {"from": 0.02, "to": 0.15}}, "net_spin_moment_μB_per_formula_unit": 0.9}, "list_of_orders": [{"order": "parallel spins", "energy_meV_per_magnetic_atom": 0}, {"order": "no moments", "energy_meV_per_magnetic_atom": 0.7}]}, "ground_state": {"method": "r²SCAN", "program": "dft", "energy_above_hull_meV_per_atom": 0}, "notes_on_the_results": {"notes": ["By their coarse meshes of k-points, the list's energies can be several meV off.", "The polarisation is averaged over about 0.1 eV, and is negative since it favours the minority spin.", "The magnetic order is undecided, since the lowest states are too close to rank with confidence. One of them has no moments, and the values are for another. DFT often gives a metal weak moments that the real one lacks, so this one's may not be real.", "No state is clearly lower than this one, of those found from 11 collinear starts. The list's distances and energies, per magnetic atom, are from rougher runs with fewer k-points, on the structure relaxed from parallel spins. With the two compared states relaxed and with the full k-points, the best other state lies 1.1 meV per magnetic atom higher. One rougher run, whose opposed spins are slight within the atomic spheres, ended 0.4 meV per magnetic atom below parallel spins, and isn't counted among the other states. The atoms that count as magnetic here are 6/7 of the Ir.", "Its states at the Fermi level have no value with spin–orbit coupling, since the ground state and the further runs with it and without it don't all have the same net moment, which may or may not be the coupling's doing.", "The moments vanish in a run with spin–orbit coupling, so the magnetic order that is given may exist only without it."]}}